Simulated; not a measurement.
{"formula": "AuGa5Te8", "space_group": "C2", "property": "surface energy and band edges", "of": {"face": "(0 0 1)", "terminations": ["half a plane of GaTe2, with Te at 1.97 Å and 2 Ga at 2.12 Å beneath it as cut", "half a plane of GaTe2, with Te at 1.99 Å and AuGa at 2.12 Å beneath it as cut"]}, "method": {"name": "r²SCAN+rVV10 on a slab, with HSE06 for the band edges that are marked so", "program": "dft", "known_error": "We haven't tested such a face's values against measurement."}, "notes": ["The surface stress is rough: in our test on one face of a metal, it went from 0.8 to 1.9 N/m with the mesh and the thickness.", "The cut leaves half of one plane on each side, and a face that ends in a whole plane can have very different values.", "The cut breaks 5.0 Ga–Te (2.58 to 2.71 Å) and 1.0 Au–Te (2.70 Å) bonds per nm², for the two new faces together.", "The slab's two sides differ, so its energy and stress are their means, and any pair of numbers is in the order of the terminations.", "The slab is bare and stoichiometric. A learned potential (PET-OMat) chose its cut and starting positions, from which r²SCAN+rVV10 relaxed it, with its middle held. A reconstruction may have been missed.", "The remaining notes are on the crystal's structure and ground state.", "The ground state's two gaps alone don't show whether spin–orbit coupling has inverted the bands.", "Without spin–orbit coupling, a narrow gap in r²SCAN+rVV10 of a compound of Sb, Te, Hg or Tl can be too wide as well as too narrow.", "With spin–orbit coupling a gap in r²SCAN+rVV10 is usually too narrow, unless the bands are inverted, so it needn't be nearer the real one than the gap without."], "caution": "Some of these results are doubtful; see the notes after them.", "structure": {"cell": {"a": 8.474, "b": 11.872, "c": 8.479, "beta": 90.29}, "sites": [["Au", "2a", 0, 0, 0], ["Ga", "2a", 0, 0.4861, 0], ["Ga", "2b", 0, 0.0105, 0.5], ["Ga", "2b", 0, 0.4974, 0.5], ["Ga", "4c", 0.2351, 0.2481, 0.2494], ["Te", "4c", 0.0079, 0.6304, 0.2475], ["Te", "4c", 0.0274, 0.1363, 0.7466], ["Te", "4c", 0.2448, 0.868, 0.4825], ["Te", "4c", 0.2492, 0.3596, 0.9846]], "relaxed_in": "r²SCAN+rVV10", "starting_structure": "a guess, made by putting other elements into another crystal's structure, and relaxing or resizing it with learned potentials", "slab": {"atoms": 84, "thickness_A": 25.4, "surface_cell": {"a": 7.29, "b": 14.03, "gamma": 100.5}}}, "values": {"mean_surface_energy_J_per_m2": 0.54, "ionisation_energy_eV": null, "electron_affinity_eV": null, "mean_tensile_surface_stress_averaged_over_directions_N_per_m": 0.4, "outer_atoms_move_out_from_slab_middle_A": [{"Te": {"least": -0.12, "greatest": 0.07}, "Ga": -0.7}, {"Te": 0.08, "Ga": -0.69}]}, "ground_state": {"method": "r²SCAN+rVV10", "program": "dft", "energy_above_hull_meV_per_atom": 4, "magnetic_order": "none"}, "notes_on_the_results": {"notes": ["Once relaxed, the slab seems to have an electric field inside, which tilts its levels from one face to the other. So its levels are unreliable, and aren't given as values.", "Relaxing forms new Au–Ga bonds of 2.66 Å.", "The slab has no gap, because its faces have states of their own or charge passes between them. Moments or a larger reconstruction could open a gap and lower the energy.", "The values leave out spin–orbit coupling, which takes the crystal's gap from 0.22 to 0.09 eV, and can move both band edges. If it inverts the bands, the real face may have states that cross the gap.", "Another cut of this face, which the learned potential puts about as low or lower, wasn't calculated to the end or failed a check."]}, "run_times": {"this_property": ["The learned potential PET-OMat, first guess at the structure, which DFT may not use (14 atoms): 10 s on 4 vCPUs (AMD EPYC).", "The learned potential PET-OMat, screening and relaxations of candidate slabs, 4 runs (at most 128 atoms): from 69 s (1 face) to 5.7 min (16 faces) on 16 vCPUs, summing to 12 min.", "r²SCAN+rVV10 relaxation in a fixed cell, 8 runs (cell with vacuum): from 46 s (28 atoms, 8 k-points, 7 steps) to 8.1 min (84 atoms, 15 k-points, 7 steps) on 16 vCPUs (Intel Xeon), summing to 33 min.", "r²SCAN+rVV10 single point, 30 runs: from 11 s (14 atoms, 4×4×4 k-mesh) to 9.3 min (84 atoms, 32 k-points, cell with vacuum) on 16 vCPUs, summing to 81 min.", "r²SCAN+rVV10 single point with band energies, 2 runs (cell with vacuum): 6.8 min (70 atoms, 12 k-points, bands at 14 k-points) and 7.2 min (42 atoms, 40 k-points, bands at 17 k-points) on 16 vCPUs (Intel Xeon).", "r²SCAN+rVV10 single point with band energies, 2 runs (14 atoms, bands at 1 k-point): 20 s (45 k-points) and 59 s (48 k-points) on 4 vCPUs (Intel Xeon).", "HSE06 single point with band energies (14 atoms, 45 k-points, bands at 2 k-points): 26 s on 32 vCPUs (AMD EPYC).", "HSE06 single point with band energies (14 atoms, 45 k-points, bands at 5 k-points): 64 s on 32 vCPUs (AMD EPYC).", "HSE06 single point, 3 runs (cell with vacuum): from 4.2 min (42 atoms, 4 k-points) to 17 min (56 atoms, 6 k-points) on 16 vCPUs (Intel Xeon), summing to 26 min.", "Together these used 45 vCPU-hours.", "These runs were for 7 cuts of its faces together."]}}